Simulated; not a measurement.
{"formula": "Y3Au2Sn4", "space_group": "C2/m", "property": "Bader charges", "method": {"name": "r²SCAN, with Bader's analysis of the density", "program": "our DFT code", "known_error": "In our tests on over 100 crystals, our DFT code's and VASP's mean charges of an element differed by 0.01 e in the median, and by about 0.3 e at most, in perchlorates, where our DFT code's match a calculation with all the electrons."}, "notes": ["Sites are numbered by element in the order of the structure's list, and are given only where an element's atoms differ by 0.05 e or more.", "A Bader charge is not an oxidation state: in a salt it's usually smaller, and in an alloy it also counts how the atoms share the space.", "Our own script averages the atoms' charges, and gives any maximum of the density on a bond between two like atoms of a non-metal or metalloid to those atoms.", "Electrons between the atoms, as in an electride, count as an atom's unless the density has a maximum there.", "The values leave out spin–orbit coupling."], "caution": "The crystal's structure or ground state is in some doubt; see the notes after the results.", "structure": {"cell": {"a": 11.519, "b": 4.588, "c": 8.942, "beta": 104.34}, "sites": [["Y", "2a", 0, 0, 0], ["Y", "4i", 0.3271, 0, 0.3423], ["Au", "4i", 0.3562, 0, 0.6852], ["Sn", "4i", 0.0347, 0, 0.36], ["Sn", "4i", 0.3101, 0, 0.9651]], "relaxed_in": "r²SCAN", "starting_structure": "a guess, made by putting other elements into a known structure and scaling its cell"}, "values": {"mean_charges_e": {"Y": 1.69, "Au": -1.41, "Sn": -0.57}, "charges_of_unlike_sites_e": {"Y1": 1.59, "Y2": 1.75, "Sn1": -0.51, "Sn2": -0.63}, "mean_basin_volumes_Å3": {"Y": 17.3, "Au": 29.2, "Sn": 29.6}}, "ground_state": {"method": "r²SCAN", "program": "our DFT code", "energy_above_hull_meV_per_atom": 170, "magnetic_order": "none"}, "notes_on_the_results": {"notes": ["The remaining notes are on the crystal's structure and ground state.", "The crystal's relaxation moved far from the starting structure.", "Started from a learned potential's guess instead, DFT relaxes the crystal into another form, with space group C2/m and 25.00 Å³ per atom, which is 12 meV per atom lower, and which the energy above the hull doesn't count."]}, "run_times": {"this_property": ["Our DFT code, r²SCAN single point with Bader charges (9 atoms, 450 k-points): 14 s on 16 vCPUs (AMD EPYC)."]}}